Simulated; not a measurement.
{"material": "Cmce Ba₅Sb₄(001) on Fm-3m LaAs(100)", "family": "junctions of semiconductors and insulators", "design": {"substrate": "LaAs", "film": "Ba5Sb4", "fit": 1}, "method": "Our DFT code. r²SCAN+rVV10 with PAW at 480 eV and a dipole correction, on two stoichiometric slabs that meet at one interface, in vacuum. A metal's slab is about 12 Å thick, and another's about 18 to 22 Å, or less in the densest crystals. The learned potential PET-MAD, with D3, thins the strained film, relaxes each slab's far face, and searches the placings of a few stored endings. It moves a magnetic metal, and some other magnets, only as a whole, and those thin as a usual metal does. For up to three pairs of endings, DFT then relaxes up to 6 Å on each side of the interface, with the rest of the film rigid, and the same atoms of each slab alone. The values are those of the pair with the highest work of separation less the cost of its two cuts, which is the potential's less what the bare slabs gain in DFT. Band edges are the unstrained bulk crystals' in HSE06, plus spin–orbit shifts from r²SCAN in VASP where an element is as heavy as Cu (in a magnet, only with Se, Br, Te or I). They are lined up by the atoms' potentials in each slab's middle, and followed to the interface along any field there. Where a metal's carriers enter r²SCAN's own bands, they are read just behind the relaxed atoms. The crystals were relaxed once beforehand in VASP's r²SCAN+rVV10, and PET-MAD ranked their faces.", "check_against_measurements": {"summary": "The valence offsets were compared with published measurements on 103 pairs, whatever face was measured, and the conduction offsets on 40, many of them derived from measured gaps. They were 0.91 and 0.93 eV off (root mean square). Half of the valence offsets were within 0.38 eV, but 19 missed by over 1 eV, and the worst by 3.9 eV. Sorted afterwards, those with a face that is said to be made neutral by a partly filled plane, or with a warning of a field, did no better than predicting no change, and those with a gap of over 6 eV were about 1.2 eV off. The work and the dipole are unchecked. About a fifth of the library was added after this comparison: most of its magnets, ordered alloys and semimetals, every crystal of over 24 atoms, and those with Pr, Nd or a noble gas.", "properties": {"valence offset": {"bar": "missed, with a mean error in a change of 0.92 eV, against a bar of 0.35 and 1.76 for predicting no change", "least_change_taken_as_resolved": "0.95 eV"}, "conduction offset": {"bar": "missed, with a mean error in a change of 0.70 eV, against a bar of 0.35 and 1.42 for predicting no change", "least_change_taken_as_resolved": "0.95 eV"}}}, "known_limit": "Our DFT code often warns that a k-mesh, which is shifted off Γ, lacks the crystal's symmetry. For 107 bulk crystals with that warning, the HSE06 gaps were within 0.1 eV of VASP's. Its effect on the slabs is untested.", "no_result": "LaAs has no gap in HSE06 with spin–orbit coupling.", "run_times": ["structure search with the learned potential PET-MAD and D3 (109 atoms): 105 s on 16 vCPUs (AMD EPYC).", "r²SCAN+rVV10 potentials and edges of a bulk crystal in our DFT code, 2 runs (2 to 18 atoms): 5 to 13 s each on 16 vCPUs (AMD EPYC).", "HSE06 band edges of a bulk crystal in our DFT code, 2 runs (2 to 18 atoms): 5 to 25 s each on 16 vCPUs (AMD EPYC)."]}